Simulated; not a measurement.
{"formula": "Sr2Sn3O8", "space_group": "C2/m", "property": "Bader charges", "method": {"name": "r²SCAN, with Bader's analysis of the density", "program": "our DFT code", "known_error": "In our tests on over 100 crystals, our DFT code's and VASP's mean charges of an element differed by 0.01 e in the median, and by about 0.3 e at most, in perchlorates, where our DFT code's match a calculation with all the electrons."}, "notes": ["A Bader charge is not an oxidation state: in a salt it's usually smaller, and in an alloy it also counts how the atoms share the space.", "Our own script averages the atoms' charges, and gives any maximum of the density on a bond between two like atoms of a non-metal or metalloid to those atoms.", "The values leave out spin–orbit coupling.", "The remaining notes are on the crystal's structure and ground state.", "The gap in r²SCAN is typically 20 to 30% too narrow, by our tests."], "values": {"mean_charges_e": {"Sr": 1.66, "Sn": 2.51, "O": -1.35}, "mean_basin_volumes_Å3": {"Sr": 18.1, "Sn": 10.3, "O": 15.9}}, "structure": {"cell": {"a": 11.925, "b": 6.432, "c": 5.405, "beta": 110.43}, "sites": [["Sr", "4i", 0.2804, 0, 0.8384], ["Sn", "2a", 0, 0, 0], ["Sn", "4h", 0, 0.2609, 0.5], ["O", "4i", 0.0965, 0, 0.4083], ["O", "4i", 0.3932, 0, 0.5375], ["O", "8j", 0.1012, 0.2183, 0.8915]], "relaxed_in": "r²SCAN", "starting_structure": "a guess, made by putting other elements into a structure that a learned potential had relaxed, and scaling its cell"}, "ground_state": {"method": "r²SCAN", "program": "our DFT code", "energy_above_hull_meV_per_atom": 20, "magnetic_order": "none"}, "run_times": {"this_property": ["Our DFT code, r²SCAN single point with Bader charges (13 atoms, 216 k-points): 17 s on 4 vCPUs (AMD EPYC)."]}}